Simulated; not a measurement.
{"material": "Cmcm TaB(010) on F-43m CdS(110)", "family": "metals on semiconductors and insulators", "design": {"substrate": "CdS F-43m", "film": "TaB", "fit": 1}, "method": "One abrupt interface between two stoichiometric slabs in vacuum, at 0 K, with the film strained to the substrate. Indices are on the axes of each space group's standard setting. Each crystal was relaxed beforehand in r²SCAN+rVV10 in VASP. The learned potential PET-MAD ranked its faces and endings, and with D3 chose the arrangement, and but for magnetic metals and some other magnets set the film's thinning and inner displacements and each slab's far face, which DFT holds as they are. r²SCAN+rVV10 in our DFT code (PAW, 480 eV, dipole correction) relaxed up to 6 Å on each side of the interface, and the same atoms of each slab alone, for up to three pairs of endings. The values are those of the pair with the highest work of separation less the cost of its two cuts, which is the potential's less what the bare slabs gain in DFT. Band edges are those of the unstrained bulk crystals in HSE06, plus any spin–orbit shift from r²SCAN in VASP, lined up by the atoms' potentials in each slab's middle, and followed to the interface along any field there.", "check_against_measurements": {"summary": "The barriers were compared with published measurements on 249 pairs, whatever face was measured and with a pair's two barriers related by its measured gap, and were 0.45 eV off for electrons and 0.53 for holes (root mean square), with the largest misses on wide gaps. Their differences between two substrates under one metal beat predicting none, though for electrons only narrowly without the gaps of over 5 eV, but those between two metals on one substrate didn't: they were 0.44 eV off against 0.38, though 70% of those measured at 0.2 eV or more had the right sign. The works were compared with those of 62 pairs, mostly from liquid drops on ceramics or glass and then raised by 28% (the median by which the solid metals' calculated surface energies exceed their liquids' measured surface tensions), and were 0.76 J/m² too high on average, most of all on nitrides, SiC and diamond, and their differences were worse than predicting none (1.04 against 0.54 J/m²). The dipole is unchecked. Where two metals' barriers were calculated to differ by 0.65 eV or more, the measured difference was typically a third of that, so a ranking of metals is the calculation's, and may not hold in real contacts. The 25 electron barriers that were calculated at 0.6 eV or less, with 1.5 eV or more for holes, were 0.5 eV too low on average. About a fifth of the library was added after this comparison: most of its magnets, ordered alloys and semimetals, every crystal of over 24 atoms, and those with Pr, Nd or a noble gas. Eleven electron barriers with those metals, seven of them Cr's, were then 0.77 eV off, or 0.43 without Cr on BN, which was 2.2 eV too low. Three more were stopped unfinished.", "properties": {"electron barrier": {"bar": "missed, with an error in a change of substrate of 0.63 eV, against a bar of 0.40 and 1.31 for predicting no change", "least_change_taken_as_resolved": "0.65 eV"}, "hole barrier": {"bar": "missed, with an error in a change of substrate of 0.80 eV, against a bar of 0.40 and 1.71 for predicting no change", "least_change_taken_as_resolved": "0.8 eV"}}, "failed": {"a barrier's change between two metals on one substrate": "an error of 0.44 eV, against a bar of 0.40 and 0.38 for predicting no change", "work of separation": "an error in a change of 1.04 J/m², against a bar of 0.45 and 0.54 for predicting no change"}}, "known_limit": "Against measurements of liquid metals on crystals with a gap, this method's works of separation did worse than predicting no change. They are those of ideal, clean faces, and can be many times the measured ones, above all on diamond, SiC and nitrides. Our DFT code often warns that a k-mesh, which is shifted off Γ, lacks the crystal's symmetry. For 107 bulk crystals with that warning, the HSE06 gaps were within 0.1 eV of VASP's. Its effect on the slabs is untested.", "warnings": ["Nothing tests how far the two crystals would react in time, or whether this interface could be grown. Other faces, endings or oxygen contents can give very different values."], "caution": "Some of these results are doubtful; see the notes after them.", "substrate": {"formula": "CdS", "space_group": "F-43m", "lattice_lengths_A": [5.862, 5.862, 5.862], "face": "(110)", "cells_in_the_ending": 1, "outer_planes_before_relaxing": "CdS, CdS at 2.1 Å", "on_the_relaxed_bare_face": "each element's outermost atom lies at a depth of 0.0 Å for S and 0.7 Å for Cd", "hse06_gap_eV": 2.11, "r2scan_rvv10_gap_without_spin_orbit_coupling_eV": 1.5, "spin_orbit_coupling_included": true, "bare_ionisation_energy_eV": 6.69, "bare_electron_affinity_eV": 4.58}, "film": {"formula": "TaB", "space_group": "Cmcm", "lattice_lengths_A": [3.273, 8.664, 3.15], "face": "(010)", "cells_in_the_ending": 1, "outer_planes_before_relaxing": "Ta, B at 0.7 Å, B at 1.8 Å, Ta at 2.5 Å", "on_the_relaxed_bare_face": "each element's outermost atom lies at a depth of 0.0 Å for Ta and 0.6 Å for B", "note": "The lattice lengths are the unstrained crystal's, and the bare levels the strained film's.", "bare_work_function_eV": 4.06}, "fit": "9 cells of TaB(010) on 4 of CdS(110), with [10-3] along [1-1-1], in 97.2 Å² and 196 atoms; the film is strained by +3.4% and +1.3% in the plane and −0.9% along its normal", "values": {"electron_barrier_eV": -0.05, "hole_barrier_eV": 2.16, "work_of_separation_J_per_m2": 2.43, "shortest_distance_across_A": 2.34, "interface_dipole_eV": -0.47}, "standard_errors": {"electron_barrier_eV": 0.2, "hole_barrier_eV": 0.2, "interface_dipole_eV": 0.2}, "definitions": {"electron_barrier_eV": "The substrate's conduction edge less the Fermi level.", "hole_barrier_eV": "The Fermi level less the substrate's valence edge.", "work_of_separation_J_per_m2": "The energy to part the interface into two relaxed slabs, with the film still strained.", "shortest_distance_across_A": "The shortest distance between an atom of the substrate and one of the film.", "interface_dipole_eV": "How far joining raises the film's levels against the substrate's, from where a common vacuum level puts them.", "standard_errors": "Rough allowances for tied endings, a field in a slab, charge in r²SCAN's bands or a semimetal's gap on the k-mesh. They aren't statistical, and leave out the method's own error."}, "search": ["the learned potential PET-MAD, with D3's dispersion, relaxed 32 placings of 2 pairs of endings, and has a work of separation of 2.14 J/m² for this one", "CdS ends, before relaxing and in one cell of its face, in CdS, CdS at 2.1 Å", "TaB ends, before relaxing and in one cell of its face, in Ta, B at 0.7 Å, B at 1.8 Å, Ta at 2.5 Å"], "other_endings": ["in the same DFT with TaB ending in B, Ta at 0.7 Å, Ta at 2.5 Å, which ranks 1.13 J/m² behind: electron barrier −0.23 eV, hole barrier 2.34 eV, dipole +0.64 eV and work of separation 1.13 J/m², with a bare work function of 4.99 eV for TaB and B–S nearest across (its joined cell's furthest atom, of S, moved 1.42 Å; less sure, for charge in r²SCAN's own bands, a negative barrier, a rearranged joined cell and the start of a reaction or of mixing)"], "bonding": "shortest distance across 2.34 Å (Ta–S, the film's atom first); contacts within 1.17 times their covalent radii and 0.7 Å of both atoms' shortest: Ta–S 7.2 per nm² at 2.34–2.68 Å, Ta–Cd 9.3 per nm² at 2.81–3.43 Å", "structure": {"cell_A": [[8.29, 5.862, 0.0], [-8.29, 5.862, 0.0], [0.0, 0.0, 48.0]], "symbols": "Cd S Cd S Cd S Cd S Cd S Cd S Cd S Cd S Cd S Cd S Cd S Cd S Cd S Cd S Cd S Cd S Cd S Cd S Cd S Cd S Cd S Cd S Cd S Cd S Cd S Cd S Cd S Cd S Cd S Cd S Cd S Cd S Cd S Cd S Cd S Cd S Cd S Cd S Cd S Cd S Cd S Cd S Cd S Cd S Ta B B Ta Ta B B Ta Ta B B Ta Ta B B Ta Ta B B Ta Ta B B Ta Ta B B Ta Ta B B Ta Ta B B Ta Ta B B Ta Ta B B Ta Ta B B Ta Ta B B Ta Ta B B Ta Ta B B Ta Ta B B Ta Ta B B Ta Ta B B Ta Ta B B Ta Ta B B Ta Ta B B Ta Ta B B Ta Ta B B Ta Ta B B Ta Ta B B Ta Ta B B Ta Ta B B Ta", "substrate_atoms": 88, "positions_from_the_learned_potential_A": [[-4.14, 6.3, 7.61], [-2.06, 7.45, 6.96], [-2.07, 8.83, 9.06], [4.15, 4.42, 9.23], [-4.14, 5.91, 11.29], [-2.07, 7.37, 11.2], [-2.07, 8.79, 13.3], [4.15, 4.4, 13.3], [-4.15, 5.86, 15.38], [-2.07, 7.33, 15.38], [-2.07, 8.79, 17.45], [4.15, 4.4, 17.45], [-4.15, 5.86, 19.52], [-2.07, 7.33, 19.52], [-2.07, 8.79, 21.59], [4.15, 4.4, 21.59], [-4.17, 5.9, 23.61], [-2.12, 7.38, 23.72], [-2.15, 8.66, 25.92], [4.22, 4.43, 25.75], [-4.82, 5.1, 27.96], [-1.95, 7.05, 27.97], [0.01, 0.44, 7.61], [2.08, 1.59, 6.96], [2.08, 2.96, 9.06], [0.01, 4.42, 9.23], [0.0, 0.05, 11.29], [2.08, 1.51, 11.2], [2.07, 2.93, 13.3], [-0.0, 4.4, 13.3], [0.0, 0.0, 15.38], [2.07, 1.47, 15.38], [2.07, 2.93, 17.45], [-0.0, 4.4, 17.45], [0.0, 0.0, 19.52], [2.07, 1.47, 19.52], [2.07, 2.93, 21.59], [-0.0, 4.4, 21.59], [-0.02, 11.69, 23.66], [2.03, 1.45, 23.66], [2.13, 3.03, 25.62], [0.11, 4.52, 25.49], [8.09, 5.92, 27.66], [-6.09, 7.35, 27.66], [0.01, 6.3, 7.61], [2.08, 7.45, 6.96], [2.08, 8.83, 9.06], [0.01, 10.28, 9.23], [0.0, 5.91, 11.29], [2.08, 7.37, 11.2], [2.07, 8.79, 13.3], [-0.0, 10.26, 13.3], [0.0, 5.86, 15.38], [2.07, 7.33, 15.38], [2.07, 8.79, 17.45], [-0.0, 10.26, 17.45], [0.0, 5.86, 19.52], [2.07, 7.33, 19.52], [2.07, 8.79, 21.59], [-0.0, 10.26, 21.59], [-0.02, 6.03, 23.48], [2.13, 7.33, 23.67], [2.01, 8.75, 25.73], [-0.08, 10.17, 25.72], [0.18, 5.43, 27.78], [2.62, 7.54, 27.96], [4.15, 6.3, 7.61], [-2.06, 1.59, 6.96], [-2.07, 2.96, 9.06], [-4.14, 4.42, 9.23], [4.15, 5.91, 11.29], [-2.07, 1.51, 11.2], [-2.07, 2.93, 13.3], [-4.15, 4.4, 13.3], [4.15, 5.86, 15.38], [-2.07, 1.47, 15.38], [-2.07, 2.93, 17.45], [-4.15, 4.4, 17.45], [4.15, 5.86, 19.52], [-2.07, 1.47, 19.52], [-2.07, 2.93, 21.59], [-4.15, 4.4, 21.59], [4.2, 5.86, 23.64], [-2.05, 1.5, 23.74], [-2.03, 3.18, 25.64], [-4.21, 4.38, 25.64], [4.64, 5.86, 27.78], [-1.26, 2.48, 28.04], [5.34, 5.6, 41.04], [-2.48, 9.18, 40.36], [-1.56, 10.49, 39.34], [-1.1, 8.21, 38.61], [-1.56, 10.49, 36.8], [-1.1, 8.21, 36.1], [5.35, 5.6, 35.05], [-2.49, 9.19, 34.34], [5.35, 5.61, 32.53], [-2.47, 9.17, 31.83], [-1.57, 10.46, 30.81], [-1.14, 8.19, 30.03], [-0.18, 9.51, 41.04], [0.28, 7.23, 40.36], [1.2, 8.53, 39.34], [1.66, 6.25, 38.61], [1.2, 8.54, 36.8], [1.66, 6.26, 36.1], [-0.18, 9.51, 35.05], [0.28, 7.23, 34.34], [-0.18, 9.5, 32.55], [0.28, 7.23, 31.78], [1.18, 8.52, 30.81], [1.73, 6.28, 30.03], [2.58, 7.56, 41.04], [3.04, 5.28, 40.36], [3.96, 6.58, 39.34], [4.43, 4.3, 38.61], [3.96, 6.58, 36.8], [4.42, 4.3, 36.1], [2.58, 7.56, 35.05], [3.04, 5.28, 34.34], [2.59, 7.56, 32.53], [3.03, 5.28, 31.81], [3.98, 6.58, 30.82], [4.42, 4.28, 30.15], [3.5, 3.0, 41.04], [-4.33, 6.58, 40.36], [-3.4, 7.88, 39.34], [-2.94, 5.6, 38.61], [-3.4, 7.89, 36.8], [-2.94, 5.6, 36.1], [3.5, 3.0, 35.05], [-4.32, 6.58, 34.34], [3.5, 3.0, 32.54], [-4.33, 6.58, 31.78], [-3.42, 7.88, 30.83], [-2.87, 5.66, 30.04], [-2.02, 6.9, 41.04], [-1.56, 4.63, 40.36], [-0.64, 5.93, 39.34], [-0.18, 3.65, 38.61], [-0.64, 5.93, 36.8], [-0.18, 3.65, 36.1], [-2.02, 6.91, 35.05], [-1.56, 4.63, 34.33], [-2.02, 6.9, 32.53], [-1.56, 4.62, 31.79], [-0.62, 5.92, 30.81], [-0.22, 3.6, 30.03], [0.74, 4.95, 41.04], [1.2, 2.67, 40.36], [2.12, 3.97, 39.34], [-5.71, 7.56, 38.61], [2.12, 3.98, 36.8], [-5.71, 7.56, 36.1], [0.74, 4.95, 35.05], [1.2, 2.67, 34.34], [0.74, 4.95, 32.52], [1.21, 2.67, 31.79], [2.12, 3.97, 30.76], [-5.7, 7.6, 30.01], [-6.63, 6.25, 41.04], [2.12, 9.84, 40.36], [-5.25, 5.28, 39.34], [3.51, 8.86, 38.61], [-5.25, 5.28, 36.8], [3.5, 8.86, 36.1], [-6.63, 6.25, 35.05], [2.12, 9.84, 34.34], [-6.62, 6.25, 32.52], [2.13, 9.83, 31.81], [-5.26, 5.29, 30.79], [3.43, 8.82, 30.01], [-3.87, 4.3, 41.04], [4.89, 7.88, 40.36], [-2.48, 3.32, 39.34], [6.27, 6.9, 38.61], [-2.48, 3.33, 36.8], [6.27, 6.91, 36.1], [-3.87, 4.3, 35.05], [4.89, 7.89, 34.34], [-3.87, 4.3, 32.51], [4.89, 7.89, 31.76], [-2.52, 3.34, 30.79], [6.34, 6.87, 29.98], [-1.1, 2.35, 41.04], [7.65, 5.93, 40.36], [0.28, 1.37, 39.34], [0.74, 10.81, 38.61], [0.28, 1.37, 36.8], [0.74, 10.82, 36.1], [-1.1, 2.35, 35.05], [7.65, 5.93, 34.34], [-1.11, 2.35, 32.51], [7.64, 5.92, 31.82], [0.3, 1.36, 30.82], [0.7, 10.77, 30.14]], "relaxed_positions_A": [[-4.14, 6.3, 7.61], [-2.06, 7.45, 6.96], [-2.07, 8.83, 9.06], [4.15, 4.42, 9.23], [-4.14, 5.91, 11.29], [-2.07, 7.37, 11.2], [-2.07, 8.79, 13.3], [4.15, 4.4, 13.3], [-4.15, 5.86, 15.38], [-2.07, 7.33, 15.38], [-2.07, 8.79, 17.45], [4.15, 4.4, 17.45], [-4.15, 5.86, 19.52], [-2.07, 7.33, 19.52], [-2.07, 8.79, 21.59], [4.15, 4.4, 21.59], [-4.24, 5.86, 23.64], [-2.18, 7.32, 23.66], [-2.25, 8.56, 25.87], [4.16, 4.41, 25.76], [-4.86, 5.11, 28.02], [-1.92, 7.12, 28.03], [0.01, 0.44, 7.61], [2.08, 1.59, 6.96], [2.08, 2.96, 9.06], [0.01, 4.42, 9.23], [0.0, 0.05, 11.29], [2.08, 1.51, 11.2], [2.07, 2.93, 13.3], [0.0, 4.4, 13.3], [0.0, 0.0, 15.38], [2.07, 1.47, 15.38], [2.07, 2.93, 17.45], [0.0, 4.4, 17.45], [0.0, 0.0, 19.52], [2.07, 1.47, 19.52], [2.07, 2.93, 21.59], [0.0, 4.4, 21.59], [-0.07, 11.71, 23.68], [2.0, 1.46, 23.66], [2.04, 3.03, 25.64], [0.03, 4.51, 25.49], [7.59, 5.26, 27.82], [-6.02, 7.43, 27.73], [0.01, 6.3, 7.61], [2.08, 7.45, 6.96], [2.08, 8.83, 9.06], [0.01, 10.28, 9.23], [0.0, 5.91, 11.29], [2.08, 7.37, 11.2], [2.07, 8.79, 13.3], [0.0, 10.26, 13.3], [0.0, 5.86, 15.38], [2.07, 7.33, 15.38], [2.07, 8.79, 17.45], [0.0, 10.26, 17.45], [0.0, 5.86, 19.52], [2.07, 7.33, 19.52], [2.07, 8.79, 21.59], [0.0, 10.26, 21.59], [-0.03, 6.02, 23.51], [2.11, 7.32, 23.65], [1.99, 8.73, 25.74], [-0.16, 10.05, 25.61], [0.18, 5.41, 27.82], [2.59, 7.62, 28.03], [4.15, 6.3, 7.61], [-2.06, 1.59, 6.96], [-2.07, 2.96, 9.06], [-4.14, 4.42, 9.23], [4.15, 5.91, 11.29], [-2.07, 1.51, 11.2], [-2.07, 2.93, 13.3], [-4.15, 4.4, 13.3], [4.15, 5.86, 15.38], [-2.07, 1.47, 15.38], [-2.07, 2.93, 17.45], [-4.15, 4.4, 17.45], [4.15, 5.86, 19.52], [-2.07, 1.47, 19.52], [-2.07, 2.93, 21.59], [-4.15, 4.4, 21.59], [4.18, 5.84, 23.67], [-2.09, 1.51, 23.74], [-2.08, 3.12, 25.72], [-4.25, 4.37, 25.65], [4.58, 5.92, 27.81], [-1.27, 2.47, 28.08], [5.39, 5.62, 41.1], [-2.44, 9.2, 40.41], [-1.52, 10.51, 39.4], [-1.06, 8.23, 38.67], [-1.52, 10.51, 36.86], [-1.06, 8.23, 36.16], [5.39, 5.62, 35.1], [-2.45, 9.2, 34.4], [5.38, 5.63, 32.56], [-2.44, 9.2, 31.87], [-1.53, 10.48, 30.88], [-1.06, 8.28, 30.03], [-0.14, 9.53, 41.1], [0.33, 7.25, 40.41], [1.25, 8.55, 39.4], [1.71, 6.27, 38.67], [1.25, 8.56, 36.86], [1.71, 6.28, 36.16], [-0.14, 9.53, 35.1], [0.33, 7.25, 34.39], [-0.13, 9.53, 32.59], [0.33, 7.25, 31.81], [1.22, 8.55, 30.85], [1.78, 6.29, 30.04], [2.63, 7.58, 41.1], [3.09, 5.3, 40.41], [4.01, 6.6, 39.4], [4.47, 4.32, 38.67], [4.01, 6.6, 36.86], [4.47, 4.32, 36.16], [2.63, 7.58, 35.1], [3.09, 5.3, 34.38], [2.64, 7.58, 32.56], [3.08, 5.3, 31.84], [4.03, 6.61, 30.84], [4.44, 4.27, 30.19], [3.55, 3.02, 41.1], [-4.28, 6.6, 40.41], [-3.36, 7.9, 39.4], [-2.9, 5.62, 38.67], [-3.36, 7.9, 36.86], [-2.9, 5.62, 36.16], [3.55, 3.02, 35.1], [-4.27, 6.6, 34.39], [3.54, 3.01, 32.6], [-4.28, 6.6, 31.85], [-3.38, 7.91, 30.87], [-2.86, 5.67, 30.08], [-1.98, 6.92, 41.1], [-1.52, 4.64, 40.41], [-0.6, 5.95, 39.4], [-0.13, 3.67, 38.67], [-0.6, 5.95, 36.86], [-0.14, 3.67, 36.16], [-1.98, 6.93, 35.1], [-1.52, 4.65, 34.38], [-1.96, 6.93, 32.56], [-1.52, 4.65, 31.83], [-0.58, 5.94, 30.84], [-0.2, 3.61, 30.05], [0.78, 4.97, 41.1], [1.25, 2.69, 40.41], [2.17, 3.99, 39.4], [-5.66, 7.57, 38.67], [2.17, 4.0, 36.86], [-5.66, 7.58, 36.16], [0.78, 4.97, 35.1], [1.24, 2.7, 34.39], [0.77, 4.97, 32.55], [1.24, 2.69, 31.83], [2.16, 3.99, 30.82], [-5.62, 7.63, 30.02], [-6.59, 6.27, 41.1], [2.17, 9.86, 40.41], [-5.2, 5.3, 39.4], [3.55, 8.88, 38.67], [-5.2, 5.3, 36.86], [3.55, 8.88, 36.16], [-6.58, 6.27, 35.1], [2.16, 9.86, 34.39], [-6.58, 6.29, 32.58], [2.19, 9.86, 31.88], [-5.2, 5.32, 30.9], [3.48, 8.89, 30.03], [-3.82, 4.32, 41.1], [4.93, 7.9, 40.41], [-2.44, 3.34, 39.4], [6.31, 6.92, 38.67], [-2.44, 3.35, 36.86], [6.31, 6.93, 36.16], [-3.82, 4.32, 35.1], [4.93, 7.91, 34.39], [-3.82, 4.33, 32.57], [4.93, 7.91, 31.81], [-2.48, 3.37, 30.85], [6.39, 6.89, 29.98], [-1.06, 2.37, 41.1], [7.69, 5.95, 40.41], [0.33, 1.39, 39.4], [0.79, 10.83, 38.67], [0.32, 1.39, 36.86], [0.78, 10.83, 36.16], [-1.06, 2.37, 35.1], [7.7, 5.95, 34.39], [-1.07, 2.36, 32.56], [7.69, 5.95, 31.85], [0.33, 1.38, 30.87], [0.78, 10.79, 30.19]], "largest_force_eV_per_A": 0.033}, "notes_on_the_results": {"warnings": ["The Fermi level has reached r²SCAN's own conduction band, whose carriers hold it back, so the barriers are less sure. The edges are read just behind the relaxed atoms.", "A negative barrier's size isn't reliable, since the edges were corrected after the charge had settled, and the k-mesh misses the band's extremum. It means that there is little or no barrier, and that the other is about the gap.", "The joined cell has rearranged, moving an atom of S in CdS by 1.3 Å, and another search could end elsewhere."]}, "run_times": ["structure search with the learned potential PET-MAD and D3 (196 atoms): 364 s on 16 vCPUs (AMD EPYC).", "r²SCAN+rVV10 potentials and edges of a bulk crystal in our DFT code (2 atoms): 13 s on 16 vCPUs (Intel Xeon).", "HSE06 band edges of a bulk crystal in our DFT code (2 atoms): 7 s on 16 vCPUs (Intel Xeon).", "r²SCAN+rVV10 relaxation of a slab in our DFT code, 5 runs (88 to 196 atoms): 66 to 1,517 s each on 16 vCPUs (AMD EPYC, Intel Xeon).", "r²SCAN+rVV10 single point of a slab in our DFT code, 2 runs (196 atoms): 411 to 424 s each on 60 vCPUs (Intel Xeon).", "r²SCAN+rVV10 single point of a slab in our DFT code, 3 runs (88 to 108 atoms): 138 to 141 s each on 16 vCPUs (AMD EPYC, Intel Xeon)."]}